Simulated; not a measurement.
{"formula": "Ba2AuS3", "space_group": "Immm", "property": "orbital make-up of the electronic states", "method": {"name": "r²SCAN+rVV10, with Löwdin's projections of the states", "program": "our DFT code", "known_error": "In our tests on 61 crystals, our DFT code and VASP agreed within 0.05 eV on a centre and 1 point on a share nine times in ten, but another choice of orbitals often changes a share by 10 to 60% of itself, and typically moves a centre by 0.1 eV, or by 0.3 for an early metal's d and 0.7 for a metal's p."}, "notes": ["Our DFT code projects the states on free atoms' orbitals, made orthogonal by Löwdin's method, and our own script averages over energy, so counts and shares are approximate.", "A shell's centre is the mean energy of the middle 80% of its filled states, over all its element's atoms, and its marks are the means around their 10% and 90% points. Its count includes its share of the bonds, so a formally empty shell has one too.", "Energies are from the Fermi level, and states are counted down to −12 eV, or −17 for Ba 5p and S 3p. A shell may have gaps between its marks, so its centre is a mean and needn't be a level. Weight in a distant band can pull a mark far out, and the centre too.", "Densities of states are of both spins, and are converged to about 5%, except beside narrow peaks and in dips. Those at the Fermi level are averaged over about 0.1 eV, so beside a steep edge they take in its tail.", "The rest of the states lies in shells that aren't named, such as most elements' outer s, or in no orbital, as between the atoms. Most metals' empty p shells aren't projected on, so their neighbours' counts and shares take in part of that weight.", "The empty d shell of Ba is projected on for the shares, and not for the counts.", "The d shell of Ba is wide enough to take in part of the neighbours' states, so its weight at the Fermi level can be too high.", "These states are calculated without spin–orbit coupling, which would split Au 5d and Ba 5p."], "values": {"filled_shells": {"Ba 5p": {"electrons_per_atom": 6.0, "centre_eV": -13.19, "lower_mark_eV": -14.1, "upper_mark_eV": -12.2}, "Au 5d": {"electrons_per_atom": 9.3, "centre_eV": -4.88, "lower_mark_eV": -6.1, "upper_mark_eV": -2.6}, "S 3p": {"electrons_per_atom": 5.2, "centre_eV": -2.97, "lower_mark_eV": -5.8, "upper_mark_eV": -1.7}}, "states_at_the_fermi_level_per_eV_per_atom": 0.073, "mean_states_per_eV_per_atom_in_ranges_from_the_fermi_level": {"−1.5 to 0 eV": 0.084, "−0.3 to 0 eV": 0.069, "0 to 0.3 eV": 0.081, "0 to 1.5 eV": 0.16}, "shares_at_the_fermi_level_percent": {"S 3p": 57, "Au 5d": 26, "Ba 5d": 6, "the rest": 11}, "states_at_the_fermi_level_per_eV_per_atom_of_its_element": {"Ba 5d": 0.014, "Au 5d": 0.11, "S 3p": 0.083}}, "structure": {"cell": {"a": 4.267, "b": 5.01, "c": 15.538}, "sites": [["Ba", "4i", 0, 0, 0.3554], ["Au", "2a", 0, 0, 0], ["S", "2d", 0.5, 0, 0.5], ["S", "4i", 0, 0, 0.1548]], "relaxed_in": "r²SCAN+rVV10", "starting_structure": "a guess, made by putting other elements into another crystal's structure, and relaxing or resizing it with learned potentials"}, "ground_state": {"method": "r²SCAN+rVV10", "program": "our DFT code", "energy_above_hull_meV_per_atom": 0, "magnetic_order": "none"}, "notes_on_the_results": {"notes": ["Within 1.5 eV of the Fermi level the density of states, per eV and atom and averaged over about 0.1 eV, is highest (0.47) at the lower end of that range. Within 1.5 eV of the Fermi level it is lowest (0.064) at −0.70 eV."]}, "run_times": {"this_property": ["Our DFT code, r²SCAN+rVV10 single point with density of states, 2 runs (6 atoms, 9×9×9 k-mesh, 16×16×16 k-mesh for the density of states): 22 to 31 s each on 16 vCPUs (AMD EPYC).", "Of these, the runs added for the analysis of the shells (methods run: r²SCAN+rVV10) used 8.3 vCPU-minutes.", "Of these, the runs added for the analysis of the Fermi level (methods run: r²SCAN+rVV10) used 5.9 vCPU-minutes.", "A calculation may also rest on runs that weren't added for it."]}}